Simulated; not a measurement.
{"property": "local vibrational modes of a defect", "host": "Hf₀.₅Zr₀.₅O₂ in hafnia's polar orthorhombic form, with Hf and Zr in alternate (001) planes", "formula": "HfZrO4", "defect": "N on a site of O paired with Ti on a site of Hf", "symbol": "N_O–Ti_Hf", "charge": "+1", "space_group_of_the_host": "Pc", "series": ["Local modes of N on a site of O paired with another defect, in Hf₀.₅Zr₀.₅O₂ in hafnia's polar orthorhombic form, with Hf and Zr in alternate (001) planes", "Local modes of N_O–Ti_Hf in Hf₀.₅Zr₀.₅O₂ in hafnia's polar orthorhombic form, with Hf and Zr in alternate (001) planes, by charge", "Local modes of N_O–Ti_Hf(+1) across hosts"], "method": "Every value is calculated by DFT, and not measured, in the plane-wave PAW program VASP 6.6.1, and is in the meta-GGA r²SCAN unless it's under another method's name. The cell has 96 sites, on the lattice of r²SCAN in our DFT code, with one mean-value k-point, a cutoff of 500 eV and the PAW files Hf_sv_GW, N_GW_new, O_GW_new, Ti_sv_GW and Zr_sv_GW. Its charge has a uniform background, and its forces no correction for that. Each run began with a rough one in PBEsol, from neutral atoms, whose mismatch in charge can set off a BRMIX warning there. The form and spin that it starts from were the lowest at this charge in HSE06, in a search of many sites, shapes and spins in our DFT code, on an earlier build, in which this charge is stable for some Fermi levels. That leaves out states whose carrier spreads into the host's bands. Such a search misses a lower form in about 4% of cases. r²SCAN relaxed that start, and moved the light atom (N#1) by ±0.02 Å along three axes. The other force constants began as the perfect supercell's in r²SCAN, with guessed springs for new bonds. Those that a local mode needs were then calculated, by further moves along it, until at least 95% of it lay along calculated moves. That analysis is by our own code. To compare methods, the screened hybrid HSE06 and the GGAs PBEsol and RPBE were each set to relax the defect in that cell, and to move it there along the highest of those modes, up to three (only the highest of a degenerate set), allowing for a small change in their shape. All keep that one lattice. Each method's own would change its values. There is no dispersion term, spin–orbit coupling, temperature or zero-point expansion of the lattice.", "lab_check": "For modes of heavier atoms, r²SCAN passed a check against 45 measured lines in semiconductors, with none in an oxide. It found no mode for one. Its harmonic values of the rest were 2.0% off on average and 9% at worst, and its changes between defects in one host were 8% off, with the right sign in 269 of the 270 that were over 3%. HSE06 was about 2% off, and PBEsol and RPBE 3 to 4% too low. Over both H and heavier atoms, 45 isotope shifts were 4.6% off. Most of the measured lines were read in abstracts, reviews and tables, and no mode in a gap of the host's bands was among them.", "known_error": "In 95 defects in oxides, nitrides and other crystals with wide gaps, a cell of about twice this size changed local modes by 0.5% on average and 2.6% at most, but for one that relaxed otherwise. A 2×2×2 k-mesh changed those of about 120 defects by 0.2% on average and 3% at most. Harder PAW files at 950 eV changed 115 defects' modes by 0.5% on average and 7% at most. Moving every atom changed three defects' by at most 0.2%. A mode near a band's edge can count as local in one cell and not in another, and one can be missed if it's weakly localised, above all in a gap, or if it lies mostly on a displaced neighbour. Under 1,000 cm⁻¹ HSE06's values, which come from its forces, are now and then rough. ", "definitions": "A local mode here lies outside the perfect crystal's phonon bands (over 1% above their top, or in a gap and 2.5% clear of them), and has at least 30% of its kinetic energy on the light atoms and their neighbours. The defect's other atoms may have modes of their own, which are given apart, and only where they were calculated and lie over 2% above the bands. The point group is that of the atoms within about 3 Å of the defect, to 0.05 Å. Modes that it makes degenerate are given as one, at their mean, since the cell's shape and its k-points can split them, and can lower the point group too. Wavenumbers are harmonic unless they're called anharmonic, and are for each element's commonest isotope. Whether a mode shows in infrared absorption or Raman scattering isn't calculated. A light atom's force constants and own wavenumbers are with every other atom held, along its three principal axes, and aren't lines of a spectrum. Its quartiles are those of the wavenumbers among which its kinetic energy along that axis is shared once all atoms move. Inside the host's bands these are rough, since they rest mostly on the perfect crystal's force constants, and are no sharp lines. A small v is a vacancy.", "notes": ["In the search this charge was stable over less than 0.15 eV of Fermi levels in HSE06, so it may not occur in equilibrium."], "structure_in_r²SCAN": {"shape": "One N lies 0.35 Å from a 3-fold site of O, with 1 O at 1.50 Å, 1 Ti at 2.08 Å, 1 Hf at 2.18 Å and 1 Zr at 2.33 Å. One Ti lies 0.30 Å from a 7-fold site of Hf, with 6 O at 1.92 to 2.19 Å and 1 N at 2.08 Å. Those two atoms are 2.08 Å apart. Of the host's other atoms, these have drawn apart: O–Hf from 2.14 to 3.15 Å.", "point_group": "C1", "atoms_Å": {"N#1": "0.000 0.000 0.000", "O#2": "-1.466 0.319 -0.102", "Ti#3": "-1.340 -1.389 0.763", "Hf#4": "1.236 1.656 0.698", "Zr#5": "0.866 -1.097 -1.865"}, "largest_force_left_eV/Å": 0.006}, "electrons_in_r²SCAN": {"net_spin_μB": 0, "least_gap_within_one_spin_at_the_k_point_eV": 2.77, "energies_of_other_net_spins_above_it_unrelaxed_eV": {"2 μB": 2.95}}, "top_of_the_host's_phonon_bands_in_r²SCAN": "784 cm⁻¹, from the force constants of a perfect cell of 144 sites. Those lack the long-range field of the longest longitudinal optical waves, which may lie higher, or in a gap. Without that field a gap among the optical bands can also close, and a mode in it then isn't listed.", "local_modes": [{"r²SCAN_wavenumber_cm⁻¹": 825, "degeneracy": 1, "lies": "5% above the host's phonon bands, but so near them that the longest longitudinal optical waves, which the cell lacks, may reach it", "motion": "It mainly stretches O#2–N#1.", "shares_of_its_kinetic_energy": {"N#1": 0.52, "O#2": 0.35}, "moves_for_a_longest_of_1": {"N#1": "0.98 0.20 0.07", "O#2": "-0.65 0.35 -0.22", "Ti#3": "-0.02 -0.09 0.03"}, "changes_of_bonds_with_those_moves": {"N#1–O#2": 1.63, "N#1–Ti#3": 0.82, "N#1–Hf#4": -0.74, "N#1–Zr#5": -0.22}, "isotopes_in_r²SCAN": [{"change": "¹⁵N in place of ¹⁴N at N#1", "wavenumber_cm⁻¹": 811, "shift_cm⁻¹": -14.0}, {"change": "¹⁸O in place of ¹⁶O at O#2", "wavenumber_cm⁻¹": 809, "shift_cm⁻¹": -15.6}], "by_method_cm⁻¹": {"r²SCAN": 825, "HSE06": 894, "PBEsol": 843, "RPBE": 805}, "methods'_range_as_%_of_their_mean": 10.6}], "light_atoms_in_r²SCAN": [{"atom": "N#1", "neighbours_Å": {"O#2": 1.504, "Ti#3": 2.075, "Hf#4": 2.182, "Zr#5": 2.33}, "principal_axes": [{"axis": "-0.89 -0.42 -0.14", "force_constant_eV/Å²": 23.5, "own_wavenumber_cm⁻¹": 675, "quartiles_cm⁻¹": [490, 770, 820]}, {"axis": "-0.45 0.83 0.34", "force_constant_eV/Å²": 14.7, "own_wavenumber_cm⁻¹": 535, "quartiles_cm⁻¹": [380, 570, 640]}, {"axis": "0.03 -0.37 0.93", "force_constant_eV/Å²": 8.79, "own_wavenumber_cm⁻¹": 413, "quartiles_cm⁻¹": [340, 420, 460]}]}], "bonds_by_method_Å": {"N#1–O#2": {"r²SCAN": 1.504, "HSE06": 1.472, "PBEsol": 1.481, "RPBE": 1.514}}, "host_crystal": {"primitive_cell_Å": ["0.0000 5.0511 0.0000", "-0.0077 0.0000 5.0781", "5.2654 0.0000 -0.0080"], "supercell_matrices": {"96 sites": [[0, 0, 2], [1, 2, 0], [-2, 0, 1]]}}, "run_times": ["r²SCAN relaxation, force constants and local modes, in VASP, in the small cell (96 atoms): 3,175 s on 16 vCPUs (AMD EPYC).", "HSE06 relaxation and displacements, in VASP, in the small cell (96 atoms): 6,969 s on 32 vCPUs (AMD EPYC).", "PBEsol relaxation and displacements, in VASP, in the small cell (96 atoms): 984 s on 16 vCPUs (AMD EPYC).", "RPBE relaxation and displacements, in VASP, in the small cell (96 atoms): 1,173 s on 16 vCPUs (AMD EPYC).", "r²SCAN single point at another spin, in VASP, in the small cell (96 atoms): 613 s on 16 vCPUs (AMD EPYC)."]}